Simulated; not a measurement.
{"formula": "Bi24O33(AsO4)2", "space_group": "P222", "property": "orbital make-up of the electronic states", "method": {"name": "r²SCAN, with Löwdin's projections of the states", "program": "our DFT code", "known_error": "In our tests on 61 crystals, our DFT code and VASP agreed within 0.05 eV on a centre and 1 point on a share nine times in ten, but another choice of orbitals often changes a share by 10 to 60% of itself, and typically moves a centre by 0.1 eV, or by 0.3 for an early metal's d and 0.7 for a metal's p."}, "notes": ["Our DFT code projects the states on free atoms' orbitals, made orthogonal by Löwdin's method, and our own script averages over energy, so counts and shares are approximate.", "A shell's centre is the mean energy of the middle 80% of its filled states, over all its element's atoms, and its marks are the means around their 10% and 90% points. Its count includes its share of the bonds, so a formally empty shell has one too.", "What a shell has below the lowest energy that is counted, as in the 2s bands of N, O and F, is left out, so its count can be short.", "Energies are from the valence-band top, and states are counted down to −12 eV, or −17 for Bi 6s and As 4s. A shell may have gaps between its marks, so its centre is a mean and needn't be a level. Weight in a distant band can pull a mark far out, and the centre too.", "The shares of the highest filled and the lowest empty state are means over any states that are degenerate with them. Those within 0.3 eV can differ, since a flatter band nearby can outweigh that state.", "The rest of the states lies in shells that aren't named, such as most elements' outer s, or in no orbital, as between the atoms.", "These states are calculated without spin–orbit coupling, which would split Bi 6p.", "The remaining notes are on the crystal's structure and ground state.", "With spin–orbit coupling a gap in r²SCAN is usually too narrow, so it needn't be nearer the real one than the gap without."], "caution": "The crystal's structure or ground state is in some doubt; see the notes after the results.", "values": {"filled_shells": {"Bi 6s": {"electrons_per_atom": 1.7, "centre_eV": -8.86, "lower_mark_eV": -10.7, "upper_mark_eV": -1.8}, "Bi 6p": {"electrons_per_atom": 1.4, "centre_eV": -4.05, "lower_mark_eV": -5.8, "upper_mark_eV": -1.9}, "As 4s": {"electrons_per_atom": 0.5, "centre_eV": -8.97, "lower_mark_eV": -9.9, "upper_mark_eV": -8.3}, "As 4p": {"electrons_per_atom": 1.2, "centre_eV": -5.54, "lower_mark_eV": -5.8, "upper_mark_eV": -3.5}, "O 2p": {"electrons_per_atom": 5.0, "centre_eV": -3.13, "lower_mark_eV": -6.4, "upper_mark_eV": -1.4}}, "shares_within_0.3_eV_of_the_valence_band_top_percent": {"O 2p": 77, "Bi 6s": 13, "Bi 6p": 7, "the rest": 3}, "shares_within_0.3_eV_of_the_conduction_band_bottom_percent": {"Bi 6p": 67, "O 2p": 12, "Bi 6s": 5, "the rest": 16}, "shares_of_the_highest_filled_state_percent": {"O 2p": 79, "Bi 6s": 13, "Bi 6p": 6, "the rest": 2}, "shares_of_the_lowest_empty_state_percent": {"Bi 6p": 68, "O 2p": 9, "Bi 6s": 7, "the rest": 16}}, "structure": {"cell": {"a": 10.276, "b": 10.271, "c": 10.32}, "sites": [["Bi", "4u", 0.0292, 0.3195, 0.8237], ["Bi", "4u", 0.1758, 0.0282, 0.6765], ["Bi", "4u", 0.1785, 0.3239, 0.4714], ["Bi", "4u", 0.322, 0.481, 0.1693], ["Bi", "4u", 0.3363, 0.1662, 0.9809], ["Bi", "4u", 0.4734, 0.1786, 0.3217], ["As", "1a", 0, 0, 0], ["As", "1h", 0.5, 0.5, 0.5], ["O", "1b", 0.5, 0, 0], ["O", "4u", 0.0082, 0.2561, 0.3656], ["O", "4u", 0.0937, 0.0948, 0.0977], ["O", "4u", 0.1339, 0.4915, 0.7582], ["O", "4u", 0.2031, 0.2003, 0.7959], ["O", "4u", 0.2448, 0.1353, 0.5074], ["O", "4u", 0.2631, 0.369, 0.0038], ["O", "4u", 0.2992, 0.3001, 0.2985], ["O", "4u", 0.3645, 0.0083, 0.2602], ["O", "4u", 0.4041, 0.403, 0.5934], ["O", "4u", 0.4963, 0.248, 0.8673]], "relaxed_in": "r²SCAN", "starting_structure": "a guess, made by putting other elements into another crystal's structure, and relaxing or resizing it with learned potentials"}, "ground_state": {"method": "r²SCAN", "program": "our DFT code", "energy_above_hull_meV_per_atom": 3, "magnetic_order": "none"}, "notes_on_the_results": {"notes": ["The remaining notes are on the crystal's structure and ground state.", "The ground state's band edges weren't searched for again with spin–orbit coupling, so its gap with that may be too wide.", "Without spin–orbit coupling, a wide gap in r²SCAN of an oxide of Bi is typically within about 10% of the measured edge of absorption."]}, "run_times": {"this_property": ["Our DFT code, r²SCAN single point with density of states (67 atoms, 3×3×3 k-mesh, 6×6×6 k-mesh for the density of states): 12 min on 16 vCPUs (AMD EPYC)."]}}